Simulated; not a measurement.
{"material": "Cmcm TiSi₂(010) on Fddd RuGa₂(010)", "family": "metals on semiconductors and insulators", "design": {"substrate": "RuGa2", "film": "TiSi2 Cmcm", "fit": 1}, "method": "One abrupt interface between two stoichiometric slabs in vacuum, at 0 K, with the film strained to the substrate. Indices are on the axes of each space group's standard setting. Each crystal was relaxed beforehand in r²SCAN+rVV10 in VASP. The learned potential PET-MAD ranked its faces and endings, and with D3 chose the arrangement, and but for magnetic metals and some other magnets set the film's thinning and inner displacements and each slab's far face, which DFT holds as they are. r²SCAN+rVV10 in our DFT code (PAW, 480 eV, dipole correction) relaxed up to 6 Å on each side of the interface, and the same atoms of each slab alone, for up to three pairs of endings. The values are those of the pair with the highest work of separation less the cost of its two cuts, which is the potential's less what the bare slabs gain in DFT. Band edges are those of the unstrained bulk crystals in HSE06, plus any spin–orbit shift from r²SCAN in VASP, lined up by the atoms' potentials in each slab's middle, and followed to the interface along any field there.", "check_against_measurements": {"summary": "The barriers were compared with published measurements on 249 pairs, whatever face was measured and with a pair's two barriers related by its measured gap, and were 0.45 eV off for electrons and 0.53 for holes (root mean square), with the largest misses on wide gaps. Their differences between two substrates under one metal beat predicting none, though for electrons only narrowly without the gaps of over 5 eV, but those between two metals on one substrate didn't: they were 0.44 eV off against 0.38, though 70% of those measured at 0.2 eV or more had the right sign. The works were compared with those of 62 pairs, mostly from liquid drops on ceramics or glass and then raised by 28% (the median by which the solid metals' calculated surface energies exceed their liquids' measured surface tensions), and were 0.76 J/m² too high on average, most of all on nitrides, SiC and diamond, and their differences were worse than predicting none (1.04 against 0.54 J/m²). The dipole is unchecked. Where two metals' barriers were calculated to differ by 0.65 eV or more, the measured difference was typically a third of that, so a ranking of metals is the calculation's, and may not hold in real contacts. The 25 electron barriers that were calculated at 0.6 eV or less, with 1.5 eV or more for holes, were 0.5 eV too low on average. About a fifth of the library was added after this comparison: most of its magnets, ordered alloys and semimetals, every crystal of over 24 atoms, and those with Pr, Nd or a noble gas. Eleven electron barriers with those metals, seven of them Cr's, were then 0.77 eV off, or 0.43 without Cr on BN, which was 2.2 eV too low. Three more were stopped unfinished.", "properties": {"electron barrier": {"bar": "missed, with an error in a change of substrate of 0.63 eV, against a bar of 0.40 and 1.31 for predicting no change", "least_change_taken_as_resolved": "0.65 eV"}, "hole barrier": {"bar": "missed, with an error in a change of substrate of 0.80 eV, against a bar of 0.40 and 1.71 for predicting no change", "least_change_taken_as_resolved": "0.8 eV"}}, "failed": {"a barrier's change between two metals on one substrate": "an error of 0.44 eV, against a bar of 0.40 and 0.38 for predicting no change", "work of separation": "an error in a change of 1.04 J/m², against a bar of 0.45 and 0.54 for predicting no change"}}, "known_limit": "Against measurements of liquid metals on crystals with a gap, this method's works of separation did worse than predicting no change. They are those of ideal, clean faces, and can be many times the measured ones, above all on diamond, SiC and nitrides.", "warnings": ["Nothing tests how far the two crystals would react in time, or whether this interface could be grown. Other faces, endings or oxygen contents can give very different values."], "caution": "Some of these results are doubtful; see the notes after them.", "substrate": {"formula": "RuGa2", "space_group": "Fddd", "lattice_lengths_A": [4.714, 8.158, 8.668], "face": "(010)", "cells_in_the_ending": 1, "outer_planes_before_relaxing": "Ga, Ru at 0.7 Å, Ga at 1.3 Å, Ga at 2.0 Å", "on_the_relaxed_bare_face": "each element's outermost atom lies at a depth of 0.0 Å for Ga and 0.7 Å for Ru", "hse06_gap_eV": 0.59, "r2scan_rvv10_gap_without_spin_orbit_coupling_eV": 0.28, "spin_orbit_coupling_included": true, "bare_ionisation_energy_eV": 4.76, "bare_electron_affinity_eV": 4.17}, "film": {"formula": "TiSi2", "space_group": "Cmcm", "lattice_lengths_A": [3.522, 13.501, 3.563], "face": "(010)", "cells_in_the_ending": 1, "outer_planes_before_relaxing": "Si, Ti at 0.6 Å, Si₂ at 2.6 Å", "on_the_relaxed_bare_face": "each element's outermost atom lies at a depth of 0.0 Å for Si and 0.5 Å for Ti", "note": "The lattice lengths are the unstrained crystal's, and the bare levels the strained film's.", "bare_work_function_eV": 4.27}, "fit": "5 cells of TiSi₂(010) on 3 of RuGa₂(010), with [10-1] along [101], in 61.3 Å² and 159 atoms; the film is strained by +0.9% and −3.2% in the plane and +1.0% along its normal", "values": {"electron_barrier_eV": 0.59, "hole_barrier_eV": 0.0, "work_of_separation_J_per_m2": 3.23, "shortest_distance_across_A": 2.34, "interface_dipole_eV": -0.49}, "standard_errors": {}, "definitions": {"electron_barrier_eV": "The substrate's conduction edge less the Fermi level.", "hole_barrier_eV": "The Fermi level less the substrate's valence edge.", "work_of_separation_J_per_m2": "The energy to part the interface into two relaxed slabs, with the film still strained.", "shortest_distance_across_A": "The shortest distance between an atom of the substrate and one of the film.", "interface_dipole_eV": "How far joining raises the film's levels against the substrate's, from where a common vacuum level puts them."}, "search": ["the learned potential PET-MAD, with D3's dispersion, relaxed 30 placings of 3 pairs of endings, and has a work of separation of 3.38 J/m² for this one", "RuGa₂ ends, before relaxing and in one cell of its face, in Ga, Ru at 0.7 Å, Ga at 1.3 Å, Ga at 2.0 Å", "TiSi₂ ends, before relaxing and in one cell of its face, in Si, Ti at 0.6 Å, Si₂ at 2.6 Å"], "other_endings": ["in the same DFT with TiSi₂ ending in Si₂, Ti at 2.0 Å, Si at 2.6 Å, which ranks 0.37 J/m² behind: electron barrier 0.69 eV, hole barrier −0.11 eV, dipole +0.40 eV and work of separation 3.04 J/m², with a bare work function of 5.27 eV for TiSi₂ and Si–Ru nearest across (its joined cell's furthest atom, of Ru, moved 2.00 Å; less sure, for a field in a slab, a negative barrier, states deep in a bare slab's gap and a rearranged joined cell)", "in the same DFT with TiSi₂ ending in Ti, Si at 0.6 Å, Si at 2.2 Å, Ti at 2.8 Å, which ranks 0.50 J/m² behind: electron barrier 0.78 eV, hole barrier −0.20 eV, dipole −0.82 eV and work of separation 2.87 J/m², with a bare work function of 4.13 eV for TiSi₂ and Ti–Ga nearest across (its joined cell's furthest atom, of Ga, moved 0.41 Å; less sure, for a field in a slab, a negative barrier and states deep in a bare slab's gap)"], "bonding": "shortest distance across 2.34 Å (Si–Ga, the film's atom first); contacts within 1.17 times their covalent radii and 0.7 Å of both atoms' shortest: Si–Ga 9.8 per nm² at 2.34–2.56 Å, Si–Ru 9.8 per nm² at 2.46–2.69 Å, Ti–Ga 6.5 per nm² at 2.63–2.83 Å, Ti–Ru 6.5 per nm² at 3.12–3.22 Å", "structure": {"cell_A": [[-2.357, 4.334, 0.0], [-11.785, -4.334, 0.0], [0.0, 0.0, 48.0]], "symbols": "Ga Ru Ga Ga Ru Ga Ga Ru Ga Ga Ru Ga Ga Ru Ga Ga Ru Ga Ga Ru Ga Ga Ru Ga Ga Ru Ga Ga Ru Ga Ga Ru Ga Ga Ru Ga Ga Ru Ga Ga Ru Ga Ga Ru Ga Ga Ru Ga Ga Ru Ga Ga Ru Ga Ga Ru Ga Ga Ru Ga Ga Ru Ga Ga Ru Ga Ga Ru Ga Ga Ru Ga Ga Ru Ga Ga Ru Ga Ga Ru Ga Ga Ru Ga Ga Ru Ga Ga Ru Ga Ga Ru Ga Ga Ru Ga Ga Ru Ga Si Ti Si Si Ti Si Si Ti Si Si Ti Si Si Ti Si Si Ti Si Si Ti Si Si Ti Si Si Ti Si Si Ti Si Si Ti Si Si Ti Si Si Ti Si Si Ti Si Si Ti Si Si Ti Si Si Ti Si Si Ti Si Si Ti Si Si Ti Si", "substrate_atoms": 99, "positions_from_the_learned_potential_A": [[-9.41, -0.02, 6.51], [-8.24, 2.16, 7.26], [-7.05, -0.0, 7.69], [-5.89, 2.17, 8.35], [-9.43, -0.0, 9.21], [-8.25, 2.16, 9.78], [-7.07, -0.0, 10.51], [-5.89, 2.17, 11.2], [-9.43, -0.0, 11.82], [-8.25, 2.17, 12.54], [-7.07, 0.0, 13.2], [-5.89, 2.17, 13.86], [-9.43, -0.0, 14.58], [-8.25, 2.17, 15.24], [-7.07, 0.0, 15.9], [-5.89, 2.17, 16.62], [-9.43, -0.0, 17.28], [-8.25, 2.17, 17.94], [-7.07, 0.0, 18.66], [-5.89, 2.17, 19.32], [-9.43, -0.0, 19.98], [-8.25, 2.17, 20.7], [-7.07, 0.0, 21.36], [-5.89, 2.17, 22.02], [-9.43, -0.0, 22.74], [-8.25, 2.16, 23.41], [-7.09, -0.01, 24.03], [-5.93, 2.15, 24.74], [-9.43, 0.0, 25.45], [-5.9, -2.16, 26.27], [-7.04, 0.05, 26.81], [-5.74, 2.24, 27.43], [-9.44, 0.01, 27.95], [-4.69, -0.02, 6.51], [-3.53, 2.16, 7.26], [-2.34, -0.0, 7.69], [-12.96, -2.17, 8.35], [-4.71, -0.0, 9.21], [-3.53, 2.16, 9.78], [-2.36, -0.0, 10.51], [-12.96, -2.17, 11.2], [-4.71, -0.0, 11.82], [-3.54, 2.17, 12.54], [-2.36, -0.0, 13.2], [-1.18, 2.17, 13.86], [-4.71, -0.0, 14.58], [-3.54, 2.17, 15.24], [-2.36, -0.0, 15.9], [-1.18, 2.17, 16.62], [-4.71, -0.0, 17.28], [-3.54, 2.17, 17.94], [-2.36, -0.0, 18.66], [-1.18, 2.17, 19.32], [-4.71, -0.0, 19.98], [-3.54, 2.17, 20.7], [-2.36, -0.0, 21.36], [-1.18, 2.17, 22.02], [-4.71, -0.0, 22.74], [-3.54, 2.17, 23.37], [-2.36, -0.0, 23.96], [-12.94, -2.15, 24.73], [-4.71, -0.01, 25.4], [-3.54, 2.17, 26.02], [-2.35, 0.0, 26.61], [-1.34, 2.11, 27.43], [-4.63, 0.06, 27.88], [-14.12, -0.02, 6.51], [-10.6, -2.18, 7.26], [-11.77, -0.0, 7.69], [-8.24, -2.17, 8.35], [-14.14, -0.0, 9.21], [-10.6, -2.17, 9.78], [-11.78, -0.0, 10.51], [-8.25, -2.17, 11.2], [-14.14, -0.0, 11.82], [-10.61, -2.17, 12.54], [-11.79, 0.0, 13.2], [-8.25, -2.17, 13.86], [0.0, 0.0, 14.58], [-10.61, -2.17, 15.24], [-11.79, 0.0, 15.9], [-8.25, -2.17, 16.62], [0.0, 0.0, 17.28], [-10.61, -2.17, 17.94], [-11.79, 0.0, 18.66], [-8.25, -2.17, 19.32], [0.0, 0.0, 19.98], [-10.61, -2.17, 20.7], [-11.79, 0.0, 21.36], [-8.25, -2.17, 22.02], [0.0, 0.0, 22.74], [-10.61, -2.16, 23.41], [-11.77, 0.02, 24.03], [-8.25, -2.16, 24.79], [-11.79, -4.31, 25.39], [-10.6, -2.17, 26.25], [-11.81, -0.05, 26.78], [-8.26, -2.16, 27.48], [-0.04, -0.01, 27.88], [-7.34, 1.29, 41.49], [-5.22, 2.6, 40.86], [-5.69, 0.87, 38.92], [-4.51, -1.3, 38.87], [-7.34, 1.3, 36.88], [-5.22, 2.6, 36.28], [-8.99, 1.73, 34.72], [-4.49, -1.31, 34.08], [-7.31, 1.24, 32.15], [-5.2, 2.57, 32.04], [-5.64, 0.76, 30.17], [-4.47, -1.51, 29.64], [-8.28, -2.17, 41.49], [-6.16, -0.87, 40.86], [-8.99, 1.73, 38.92], [-7.81, -0.43, 38.87], [-8.28, -2.17, 36.88], [-6.16, -0.87, 36.28], [-9.93, -1.74, 34.72], [-7.8, -0.45, 34.12], [-8.28, -2.17, 32.14], [-6.14, -0.92, 32.12], [-8.99, 1.62, 30.2], [-7.66, -0.59, 29.43], [-3.09, 3.89, 41.49], [-10.4, -3.47, 40.86], [-13.23, -0.87, 38.92], [-12.05, -3.04, 38.87], [-3.09, 3.9, 36.88], [-10.4, -3.47, 36.28], [-2.39, -0.0, 34.72], [-12.07, -3.03, 34.08], [-3.13, 3.92, 32.1], [-10.42, -3.41, 32.12], [-13.28, -0.76, 30.18], [-12.1, -2.84, 29.67], [-11.58, -1.31, 41.49], [-9.46, -0.01, 40.86], [-9.93, -1.74, 38.92], [-11.11, 0.43, 38.87], [-11.58, -1.3, 36.88], [-9.46, -0.0, 36.28], [-13.23, -0.87, 34.72], [-11.12, 0.44, 34.12], [-11.61, -1.24, 32.16], [-9.46, -0.0, 32.13], [-9.93, -1.63, 30.19], [-11.25, 0.59, 29.41], [-4.04, 0.43, 41.49], [-1.92, 1.73, 40.86], [-2.39, -0.0, 38.92], [-3.56, 2.17, 38.87], [-4.04, 0.43, 36.88], [-1.92, 1.73, 36.28], [-5.69, 0.86, 34.72], [-3.57, 2.16, 34.09], [-4.0, 0.42, 32.09], [-1.93, 1.76, 32.05], [-2.39, -0.0, 29.98], [-3.54, 2.18, 28.87]], "relaxed_positions_A": [[-9.41, -0.02, 6.51], [-8.24, 2.16, 7.26], [-7.05, -0.0, 7.69], [-5.89, 2.17, 8.35], [-9.43, -0.0, 9.21], [-8.25, 2.16, 9.78], [-7.07, -0.0, 10.51], [-5.89, 2.17, 11.2], [-9.43, 0.0, 11.82], [-8.25, 2.17, 12.54], [-7.07, 0.0, 13.2], [-5.89, 2.17, 13.86], [-9.43, 0.0, 14.58], [-8.25, 2.17, 15.24], [-7.07, 0.0, 15.9], [-5.89, 2.17, 16.62], [-9.43, 0.0, 17.28], [-8.25, 2.17, 17.94], [-7.07, 0.0, 18.66], [-5.89, 2.17, 19.32], [-9.43, 0.0, 19.98], [-8.25, 2.17, 20.7], [-7.07, 0.0, 21.36], [-5.89, 2.17, 22.02], [-9.43, 0.0, 22.74], [-8.25, 2.16, 23.42], [-7.09, -0.01, 24.05], [-5.93, 2.16, 24.76], [-9.43, 0.0, 25.46], [-5.9, -2.16, 26.31], [-7.02, 0.05, 26.81], [-5.76, 2.24, 27.47], [-9.44, 0.01, 27.99], [-4.69, -0.02, 6.51], [-3.53, 2.16, 7.26], [-2.34, -0.0, 7.69], [-12.96, -2.17, 8.35], [-4.71, -0.0, 9.21], [-3.53, 2.16, 9.78], [-2.36, -0.0, 10.51], [-12.96, -2.17, 11.2], [-4.71, 0.0, 11.82], [-3.54, 2.17, 12.54], [-2.36, 0.0, 13.2], [-1.18, 2.17, 13.86], [-4.71, 0.0, 14.58], [-3.54, 2.17, 15.24], [-2.36, 0.0, 15.9], [-1.18, 2.17, 16.62], [-4.71, 0.0, 17.28], [-3.54, 2.17, 17.94], [-2.36, 0.0, 18.66], [-1.18, 2.17, 19.32], [-4.71, 0.0, 19.98], [-3.54, 2.17, 20.7], [-2.36, 0.0, 21.36], [-1.18, 2.17, 22.02], [-4.71, 0.0, 22.74], [-3.54, 2.17, 23.39], [-2.36, 0.0, 23.97], [-12.94, -2.15, 24.75], [-4.72, -0.01, 25.4], [-3.54, 2.17, 26.05], [-2.36, -0.0, 26.62], [-1.32, 2.09, 27.48], [-4.6, 0.11, 27.91], [-14.12, -0.02, 6.51], [-10.6, -2.18, 7.26], [-11.77, -0.0, 7.69], [-8.24, -2.17, 8.35], [-14.14, -0.0, 9.21], [-10.6, -2.17, 9.78], [-11.78, -0.0, 10.51], [-8.25, -2.17, 11.2], [-14.14, 0.0, 11.82], [-10.61, -2.17, 12.54], [-11.79, 0.0, 13.2], [-8.25, -2.17, 13.86], [0.0, 0.0, 14.58], [-10.61, -2.17, 15.24], [-11.79, 0.0, 15.9], [-8.25, -2.17, 16.62], [0.0, 0.0, 17.28], [-10.61, -2.17, 17.94], [-11.79, 0.0, 18.66], [-8.25, -2.17, 19.32], [0.0, 0.0, 19.98], [-10.61, -2.17, 20.7], [-11.79, 0.0, 21.36], [-8.25, -2.17, 22.02], [0.0, 0.0, 22.74], [-10.61, -2.16, 23.42], [-11.77, 0.02, 24.04], [-8.25, -2.16, 24.82], [-11.79, -4.32, 25.4], [-10.61, -2.17, 26.3], [-11.84, -0.05, 26.79], [-8.26, -2.17, 27.55], [-0.11, -0.1, 27.91], [-7.33, 1.29, 41.56], [-5.21, 2.59, 40.93], [-5.68, 0.86, 38.99], [-4.5, -1.3, 38.94], [-7.33, 1.3, 36.96], [-5.21, 2.6, 36.35], [-8.98, 1.73, 34.79], [-4.48, -1.31, 34.16], [-7.31, 1.25, 32.21], [-5.19, 2.57, 32.09], [-5.65, 0.78, 30.23], [-4.51, -1.51, 29.6], [-8.27, -2.17, 41.56], [-6.15, -0.87, 40.93], [-8.97, 1.73, 38.99], [-7.8, -0.44, 38.94], [-8.27, -2.17, 36.96], [-6.15, -0.87, 36.35], [-9.92, -1.74, 34.79], [-7.79, -0.45, 34.21], [-8.27, -2.17, 32.19], [-6.13, -0.92, 32.16], [-8.99, 1.62, 30.26], [-7.64, -0.58, 29.46], [-3.08, 3.89, 41.56], [-10.39, -3.47, 40.93], [-13.22, -0.87, 38.99], [-12.04, -3.04, 38.94], [-3.08, 3.9, 36.96], [-10.39, -3.47, 36.35], [-2.38, -0.0, 34.79], [-12.06, -3.04, 34.16], [-3.12, 3.92, 32.14], [-10.41, -3.43, 32.16], [-13.24, -0.78, 30.24], [-12.04, -2.84, 29.62], [-11.57, -1.31, 41.56], [-9.45, -0.01, 40.93], [-9.92, -1.74, 38.99], [-11.1, 0.43, 38.94], [-11.57, -1.3, 36.96], [-9.45, -0.0, 36.35], [-13.22, -0.87, 34.79], [-11.11, 0.44, 34.21], [-11.59, -1.26, 32.21], [-9.45, -0.01, 32.2], [-9.91, -1.63, 30.26], [-11.25, 0.57, 29.45], [-4.03, 0.43, 41.56], [-1.91, 1.73, 40.93], [-2.38, -0.0, 38.99], [-3.55, 2.16, 38.94], [-4.03, 0.43, 36.96], [-1.91, 1.73, 36.35], [-5.68, 0.86, 34.79], [-3.56, 2.16, 34.16], [-3.99, 0.4, 32.13], [-1.92, 1.76, 32.09], [-2.38, -0.0, 30.0], [-3.55, 2.17, 28.97]], "largest_force_eV_per_A": 0.019}, "notes_on_the_results": {"warnings": ["The slab of RuGa₂ carries a field, by which its levels are put 0.30 eV lower at the interface than in its middle. The values are less sure for that.", "Alone, the slab of RuGa₂ has states deep in its gap, as a face that isn't fully reconstructed does. Its bare levels, the dipole and the work may therefore be far from a real surface's, and so may the line-up where the crystals hardly bond."]}, "run_times": ["structure search with the learned potential PET-MAD and D3 (159 atoms): 280 s on 16 vCPUs (AMD EPYC).", "r²SCAN+rVV10 potentials and edges of a bulk crystal in our DFT code (6 atoms): 5 s on 16 vCPUs (AMD EPYC).", "HSE06 band edges of a bulk crystal in our DFT code (6 atoms): 21 s on 16 vCPUs (AMD EPYC).", "r²SCAN+rVV10 relaxation of a slab in our DFT code, 7 runs (60 to 159 atoms): 71 to 971 s each on 16 vCPUs (AMD EPYC, Intel Xeon).", "r²SCAN+rVV10 single point of a slab in our DFT code, 4 runs (99 to 159 atoms): 299 to 451 s each on 60 vCPUs (AMD EPYC, Intel Xeon).", "r²SCAN+rVV10 single point of a slab in our DFT code, 3 runs (60 atoms): 55 s each on 16 vCPUs (AMD EPYC)."]}